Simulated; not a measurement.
{"reaction": "Hf(CH3)2Cp2 + B(OH)(OSiH3)2 → Hf(OB(OSiH3)2)(CH3)2Cp + CpH", "site": "B(OH)(OSiH3)2 stands for boron's hydroxyl. The surface is silica.", "what": "Exchange. It breaks Hf–C and H–O, and makes Hf–O and H–C.", "abbreviations": {"CpH": "cyclopentadiene, C5H6", "Cp": "cyclopentadienyl, C5H5"}, "about": "In area-selective deposition, unwanted growth often starts at a few sites or flaws of the surface that should stay bare. This is one first reaction at such a site, of a precursor, a fragment of one, an inhibitor, a co-reactant or a by-product. The second reactant is a small molecule that stands for one site of a surface, and its other groups only cap the bonds that would go on into the solid. It's free in the gas, so it lacks the solid's stiffness, crowding and neighbouring sites, and a cap that bends round and binds can set a value or a trend. Each molecule is taken as a monomer, though some dimerise, as many of Al's do. The entropies and rates are those of two free molecules, so they don't give a chance of sticking to a surface. The reaction was listed by rule, so the same pair may react faster in another way, and its molecules may never have been made. A complex may be held by a cap, and needn't be the lowest. Formulas show which atoms were joined at the start, and no multiple bonds.", "method": {"program": "PySCF 2.15.1, in Gaussian basis sets with density fitting. Elements beyond Kr have scalar-relativistic core potentials, and lighter ones no relativity.", "search": "The learned potential OrbMol-v2 searched each molecule's shapes, conformers and spins. It sought the path from random guesses with the bonds half made, and by drawing the free molecules together, and followed each saddle down on both sides. Isomers of one complex are taken to interconvert freely.", "structures": "The lowest few forms of each molecule and the lowest path's saddles were relaxed in ωB97X-D3(BJ), in def2-TZVP with def2-SVP on C and H. So were that path's intermediates, and the reactants' complex and the deepest one where the potential binds them by over 34 kJ/mol, in one whole spin. That functional also gave the harmonic vibrations (by finite differences), the dipoles, the Mayer bond orders and the Hirshfeld charges, whose free atoms are spherical, spin-restricted Hartree–Fock ones.", "energies": "Single points on those structures in def2-TZVPD, with no counterpoise correction. ωB97M-V is the main method, and each molecule has the spin that is lowest in it. Open shells are unrestricted, and so is a singlet saddle, pair's complex or molecule with a partly filled d shell, where ωB97X-D3(BJ) finds that lower. Those states were tested for stability only in that functional, from which the others start. The d⁰ molecules of Cr, Ru and Os were tested too, unless a doubt says otherwise, but are taken as open shells only where all four functionals prefer that by 8 kJ/mol or more, since exact exchange favours it. Other singlet molecules are restricted and untested. r²SCAN has no exact exchange, and usually puts barriers too low. Spin–orbit coupling is left out, but for the levels of free O, OH and halogen atoms, which are from separate first-order PBE0 runs in our DFT code.", "thermal_terms": "Ideal gases at 1 bar, of rigid rotors with unscaled harmonic vibrations, each in one conformer. The entropy of modes under about 100 cm⁻¹ is damped by Grimme's formula. All the methods share these terms.", "rates": "Transition-state theory from the free reactants over each saddle, with Eckart's tunnelling. That is in series with their meeting, as hard spheres 5 Å across, and with the products' parting, by detailed balance with such a meeting (or for a single product, with its falling apart at kT/h). They're forward rates, in the limit of high pressure, with any complex in a steady state. An error of 10 kJ/mol changes one eightfold at 300 °C. The shared entropies' error can be tenfold too, and isn't in the spread."}, "known_errors": ["Against measurements on small molecules, ωB97M-V missed three of our five marks. Its reaction enthalpies are off by 7 kJ/mol on average (8%) in 27 cases with no transition metal, which passed, and by 20 (24%) in 14 with one, which missed. Its 16 rates of abstraction are off threefold on average, which passed. Its 12 other rates are off twentyfold, and their changes between like cases by 106%, which missed. The worst are its only two of transition metals: Ti(NMe2)4 with NH3 is ten million times too slow, for no known reason, and Fe(CO)4 with H2, which changes spin, 20,000 times too fast. Its 20 activation energies are off by 7 kJ/mol (42%), which missed. In that order CCSD(T), which lacks that Ti case, is off by 6%, 16%, elevenfold, eightfold and 21%. Four more cases have no calculated rate. Nearly all the rates are of silanes and germanes, and none is of Mo, W, Ru, Rh or Ir, nor of an exchange between centres, a silylation, an addition to an oxo or a transfer of O.", "In 47 random cases with a rate, most of them small, a separate search from other random starts gave one over ten times higher in 1 (2%), by 300,000 times, and over ten times lower in 2.", "DFT refines only the potential's lowest saddle for a stage, unless that fails. ", "No site's model was checked against a measurement on a surface. So a small difference between two sites may be chance."], "molecules": {"Hf(CH3)2Cp2": {"spin": "singlet", "reacting_bonds": ["Hf–C 2.50 Å, order 0.35; summed over that group's 5 donor atoms, 1.67"], "charges_e": ["Hf +0.53"], "dipole_D": 1.9, "symmetry_number": 2}, "B(OH)(OSiH3)2": {"spin": "singlet", "reacting_bonds": ["H–O 0.96 Å, order 0.91"], "dipole_D": 0.68, "symmetry_number": 1}, "Hf(OB(OSiH3)2)(CH3)2Cp": {"spin": "singlet", "reacting_bonds": ["Hf–O 1.96 Å, order 0.90"], "charges_e": ["Hf +0.69"], "dipole_D": 2.47, "symmetry_number": 1}, "CpH": {"spin": "singlet", "reacting_bonds": ["H–C 1.11 Å, order 0.92"], "dipole_D": 0.49, "symmetry_number": 2}}, "reaction_enthalpy_at_298_K_kJ_mol": {"ωB97M-V": 7.7, "PW6B95-D3(BJ)": 13.7, "PBE0-D3(BJ)": 8.9, "r²SCAN-D4": 2.3, "range": "11.4 kJ/mol, 140% of their mean size", "signs": "agree"}, "of_which_zero_point_kJ_mol": -10.0, "reaction_entropy_at_298_K_J_mol_K": 21.7, "ωB97M-V_reaction_free_energy_at_1_bar_kJ_mol": {"100 °C": 0.4, "200 °C": -0.6, "300 °C": -1.3, "400 °C": -1.9}, "paths": [{"whole_spin": "singlet", "tries": 200, "path": "The lowest found. A lower one may exist.", "stages": [{"saddle_between": "the reactants' complex and the products' complex, by descents on the potential, whose saddle is like this one", "imaginary_mode_cm-1": "1254i", "enthalpy_over_the_free_reactants_at_298_K_kJ_mol": {"ωB97M-V": 80.4, "PW6B95-D3(BJ)": 86.8, "PBE0-D3(BJ)": 74.1, "r²SCAN-D4": 63.5, "range": "23.3 kJ/mol, 31% of their mean size", "signs": "agree"}, "of_which_zero_point_kJ_mol": -14.4, "entropy_at_298_K_J_mol_K": -191.4, "parting": ["Hf–C 2.62 Å, order 0.37; summed over that group's 5 donor atoms, 0.68", "H–O 1.25 Å, order 0.32"], "forming": ["Hf–O 2.15 Å, order 0.47", "H–C 1.39 Å, order 0.52"], "charge_on_the_first_reactants_atoms_e": 0.07, "structure_Å": "Hf 0.00 0.00 0.00; C -1.66 -1.12 1.05; H -2.42 -0.41 1.40; H -1.37 -1.74 1.92; H -2.16 -1.79 0.32; C -1.56 0.89 -1.34; H -1.21 1.45 -2.22; H -2.27 0.12 -1.69; H -2.14 1.60 -0.71; C 0.96 -0.83 -2.14; H 0.73 -0.26 -3.04; C 0.18 -1.90 -1.62; H -0.75 -2.28 -2.04; C 0.80 -2.34 -0.42; H 0.43 -3.14 0.23; C 1.95 -1.55 -0.21; H 2.64 -1.64 0.63; C 2.05 -0.62 -1.27; H 2.81 0.16 -1.39; C 0.89 0.18 2.45; H 0.87 -0.91 2.48; C 2.03 0.97 2.28; H 3.02 0.62 2.00; C 1.64 2.34 2.43; H 2.34 3.18 2.54; C 0.26 2.34 2.86; H -0.33 3.23 3.09; C -0.21 1.04 2.84; H -1.22 0.72 3.08; O 0.81 1.99 -0.02; H 1.25 2.32 1.10; B 0.85 2.87 -1.07; O 1.34 2.47 -2.28; Si 1.31 3.33 -3.69; H 1.81 2.41 -4.74; H -0.07 3.76 -4.01; H 2.20 4.51 -3.61; O 0.43 4.17 -0.93; Si -0.47 4.92 0.24; H 0.39 5.26 1.40; H -1.01 6.16 -0.36; H -1.58 4.04 0.68"}]}], "rates": {"°C": [100, 200, 300, 400], "log10_rate_constant_cm3_per_molecule_and_s": {"ωB97M-V": [-27.3, -25.0, -23.5, -22.4], "PW6B95-D3(BJ)": [-28.2, -25.7, -24.1, -22.9], "PBE0-D3(BJ)": [-26.4, -24.3, -22.9, -21.9], "r²SCAN-D4": [-24.9, -23.2, -22.0, -21.1], "range": [3.3, 2.5, 2.1, 1.8]}, "ωB97M-V_log10_chance_per_collision": [-17.6, -15.4, -14.0, -12.9], "ωB97M-V_limited_at_300_°C_by": "a saddle", "ωB97M-V_tunnelling_factor_at_the_highest_saddle": [3.2, 2.0, 1.6, 1.4]}, "doubts": ["Some of these results are doubtful; see the notes after them."], "notes_on_the_results": {"doubts": ["On the potential the singlet saddle's descent towards the reactants stops in a strained form, about 64 kJ/mol over them. The way between the two wasn't sought, so the barrier may be higher."]}, "run_times": ["search over shapes, conformers and spins, with the learned potential OrbMol-v2, 2 runs (29 to 31 atoms): 193 to 264 s each on 16 vCPUs (AMD EPYC).", "ωB97X-D3(BJ) relaxations and vibrations, and single points in four functionals, in PySCF, 2 runs (13 to 29 atoms): 347 to 4,411 s each on 8 vCPUs (AMD EPYC).", "search over shapes, conformers and spins, with the learned potential OrbMol-v2, 2 runs (11 to 13 atoms): 20 to 47 s each on 4 vCPUs (AMD EPYC).", "ωB97X-D3(BJ) relaxations and vibrations, and single points in four functionals, in PySCF (31 atoms): 4,474 s on 16 vCPUs (AMD EPYC).", "ωB97X-D3(BJ) relaxations and vibrations, and single points in four functionals, in PySCF (11 atoms): 154 s on 4 vCPUs (AMD EPYC).", "search for a reaction's path, with the learned potential OrbMol-v2, 2 runs (42 atoms): 1,556 to 3,169 s each on 16 vCPUs (AMD EPYC, Intel Xeon).", "ωB97X-D3(BJ) saddle search and vibrations, and single points in four functionals, in PySCF (42 atoms): 9,959 s on 32 vCPUs (AMD EPYC)."]}